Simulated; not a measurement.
{"film": "amorphous In–Ga oxide (In:Ga = 2:1)", "defect": "one added F", "series": "Added F atoms in amorphous In–Ga oxide (In:Ga = 2:1), from site to site", "method": "Plane-wave PAW DFT in our DFT code, at the one k-point (¼, ¼, ¼) and at the film's own fixed lattice. r²SCAN found the structures, with the middle of a smooth cutoff at 330 eV in the searches and then at 540 eV. HSE06, DD-PBE0 and HISS are single points at those structures, at 510 eV. DD-PBE0 has 1/ε∞ = 0.259 of exact exchange, by the film's calculated ε∞, and HISS is a double range-separated hybrid. An even number of electrons was relaxed without spin, and then tested for a lower magnetic state in r²SCAN, but not in the hybrids. \"HSE06, relaxed\" is no single point, but has each structure converged again in HSE06. At each charge DFT relaxed starting structures about the site. Where a first round of those gave a form of the wanted sort, with an even number of electrons, a learned potential proposed more. The lowest form of that sort was taken, which needn't be the lowest in the cell. Where hops were searched, it then settled, step by step, into any lower minimum that it reaches with its charge kept, either over less than 0.2 eV or, if that minimum is no hop away, by a way no higher than its lowest hop. The film wasn't annealed about it. Only the ion F⁻ was searched, between the film's atoms or in the place of an O that it pushes out. The first starts lay within about 3.5 Å of the chosen O, and were followed wherever they relaxed to. A hop moves the defect by over 1.5 Å, or changes which anions are bonded to each other. It keeps its charge all the way, and in r²SCAN has a barrier back of at least 0.15 eV. Ways on which the charge leaves for a band weren't aimed at, and don't count. A move of under 2.5 Å counts only if the ion both loses a metal and gains one. Changing places with an O was hardly searched. A hop may only cross the void that it's in, and leaving that can take several times as much, so the lowest doesn't show how mobile it is. A hop's barrier is r²SCAN's highest saddle over the start, with no zero-point energy or correction for images. Where it has several, those within 0.1 eV of that one were tested too, and some lower ones, as where its prefactor is large. Its rate adds the waiting time over any of them that lengthens the wait by a quarter or more in some method. An untested one may still be the slowest. A rate is along that one way, and counts no time in any minimum but the start. A hop's end may fall further. A single hop may be undone, so these aren't the activation energies of diffusion. Climbing-image nudged elastic bands (NEBs) ran towards the likeliest neighbouring minima. A saddle was sought at each hump, and any that converged was relaxed down both sides, until saddles, or NEBs with no hump, joined the two ends, or a few rounds had run. The lowest hops found are given, with each sort of end in turn. Rates are from harmonic transition-state theory with quantum modes and no thermal expansion, times Skodje and Truhlar's tunnelling factor for a parabolic barrier. A prefactor is one saddle's rate divided by exp(−barrier/kT), so it includes the zero-point energy, which the barrier leaves out. Every method's rate has r²SCAN's prefactor, in which any other mode within 15 cm⁻¹ of zero counts as 15. The modes are the whole cell's, at the lower cutoff. Structures and charges are r²SCAN's. A way that was still unjoined after a few rounds of NEBs was dropped, unless those put it under every joined hop, in which case more were run. In, Ga and Zn count as bonded to O, F or N within 2.65, 2.35 and 2.5 Å, and to Cl within 0.35 more. Two anions are bonded within 2.1 Å, or 2.3 with Cl. A metal's count of O leaves out an added O₂. Its bond to O is broken or made if it passes that length by 0.15 Å on both sides.", "film's_making": "The film is modelled by 8 cubic, periodic and stoichiometric cells of 180 atoms, with no surface and no hydrogen of their own. A learned potential cooled each from a melt, at 10 K/ps from 1,900 to 700 K, at no pressure. r²SCAN relaxed the cells to zero pressure, though a cube keeps a shear stress of about 1 GPa, and aged them: it put a vacancy (neutral, and +2) or a proton at each O, or a hydride beside each metal atom, relaxed, undid that and relaxed again, and kept any form that was over 0.04 eV lower with no O–O or metal–metal bond. A wider search can still find lower ones. A sputtered or ALD film isn't made so, and its structure may differ.", "known_errors": "At 14 sites of seven such defects in two compositions, r²SCAN's search was repeated with about twice the starts and paths. Two, of F and Cl in an O's place, found lower starts and hadn't ended. Of the others' 14 lowest barriers, eight stayed within 0.05 eV, and six fell, by 3 to 23%, so a lower hop is often missed. Converged again in cells four times as large, in r²SCAN at the lower cutoff, 13 barriers moved by 0.06 eV (root mean square; 4% of their mean), and one of them by about 20%. Another, which moves 26 atoms, didn't converge there. At the same structures, 94 r²SCAN barriers, none of them O₂'s, differed in VASP by 0.05 eV (root mean square; 4% of their mean), and the oxide ion's by 9%. Against the RPA at the same structures, 131 barriers of F, Cl, N₂ and the oxide ion differed by 8% in r²SCAN, 4% in HSE06, 5% in DD-PBE0 and 14% in HISS (root mean squares, over their mean of 1.3 eV). These defects' prefactors weren't tested, and nor was the harmonic approximation.", "lab_check": "We know of no measured barrier or rate that is surely this defect's, so these values are unchecked.", "cell": {"atoms": "In48 Ga24 O108", "side_Å": 13.19, "film's_density_g/cm³": 6.44}, "site": "cell 3, site 124, an O that was chosen at random, apart from its cell's others", "charges": [{"charge": "−1", "start": {"it_is": "a fluoride ion", "its_anions": [{"atom": "F", "its_metals_(and_how_many_O_each_has)": "Ga at 2.11 Å (4 O), In at 2.16 Å (4 O), In at 2.22 Å (4 O)", "Bader_charge_e": -0.81}]}, "search": "21 relaxations at neighbouring places, 31 NEBs and 35 saddles, some of which may be the same", "hops": [{"hop": "F moves to another place", "its_move_Å": 4.41, "its_metals": {"kept": "In", "lost": "InGa", "gained": "Ga2"}, "saddles_on_the_way": 3, "film's_change": {"furthest_move": "F by 4.41 Å", "move_over_0.5_Å": "1 F and 3 O", "bonds_broken": "1 In–O and 1 Ga–O", "bonds_made": "2 In–O"}, "saddle": {"its_unstable_mode_moves_most": "F", "its_anions": [{"atom": "F", "its_metals_(and_how_many_O_each_has)": "Ga at 1.92 Å (4 O), In at 2.03 Å (4 O), In at 2.47 Å (6 O)", "Bader_charge_e": -0.79}], "atoms_within_3.5_Å_of_the_moving_F_xyz": "F 0.00 0.00 0.00; Ga -0.75 -0.43 -1.71; In 0.21 1.29 1.55; O 0.42 -1.85 -1.36; In 2.10 -1.29 -0.15; O -1.62 1.52 -1.20; O 1.98 0.26 1.64; O -1.84 1.40 1.71; O -0.02 0.44 -3.15; O -2.42 -1.13 -1.78; O 1.41 -2.59 1.49; O 2.74 -0.27 -1.97; Ga -2.78 1.99 0.21; O 0.73 3.25 1.02", "imaginary_wavenumber_cm⁻¹": 120}, "end": {"it_is": "a fluoride ion", "its_anions": [{"atom": "F", "its_metals_(and_how_many_O_each_has)": "Ga at 2.20 Å (4 O), Ga at 2.24 Å (5 O), In at 2.33 Å (5 O)", "Bader_charge_e": -0.8}]}, "end_over_the_start_eV": {"r²SCAN": 0.03, "HSE06": -0.05, "DD-PBE0": -0.05, "HISS": -0.1, "HSE06, relaxed": -0.06}, "barrier_eV": {"r²SCAN": 1.06, "HSE06": 0.94, "DD-PBE0": 0.94, "HISS": 0.89, "HSE06, relaxed": 0.94}, "barrier's_range_across_methods": {"eV": 0.17, "percent_of_their_mean": 18}, "zero-point_change_eV": 0.03, "other_saddles_that_slow_it": [{"over_r²SCAN's_highest_eV": {"r²SCAN": -0.25, "HSE06": -0.11, "DD-PBE0": -0.1, "HISS": 0.04}, "imaginary_wavenumber_cm⁻¹": 53, "zero-point_change_eV": -0.03, "prefactor_THz": {"100 °C": 8.2, "250 °C": 7.5, "400 °C": 7.3}}], "rates": {"100 °C": {"prefactor_THz": 6.6, "log10_of_the_rate_per_second": {"r²SCAN": -1.5, "HSE06": 0.1, "DD-PBE0": 0.1, "HISS": 0.2, "HSE06, relaxed": 0.1}, "range_in_decades": 1.7}, "250 °C": {"prefactor_THz": 8.2, "log10_of_the_rate_per_second": {"r²SCAN": 2.7, "HSE06": 3.8, "DD-PBE0": 3.8, "HISS": 3.8, "HSE06, relaxed": 3.8}, "range_in_decades": 1.1}, "400 °C": {"prefactor_THz": 9.0, "log10_of_the_rate_per_second": {"r²SCAN": 5.0, "HSE06": 5.8, "DD-PBE0": 5.8, "HISS": 5.8, "HSE06, relaxed": 5.8}, "range_in_decades": 0.8}}, "notes": ["Its rates count the other saddle given too, while the barrier and the prefactor beside them are those of r²SCAN's highest alone. A height over it is from single points at both saddles, as the search left them, with spin tested only at a narrow gap. Relaxed HSE06 takes HSE06's."]}, {"hop": "F moves to another place", "its_move_Å": 3.77, "its_metals": {"kept": "none", "lost": "In2Ga", "gained": "In2Ga"}, "saddles_on_the_way": 2, "film's_change": {"furthest_move": "F by 3.77 Å", "move_over_0.5_Å": "1 F, 10 O and 2 In", "bonds_broken": "3 In–O and 1 Ga–O", "bonds_made": "5 In–O and 3 Ga–O"}, "saddle": {"its_unstable_mode_moves_most": "F", "its_anions": [{"atom": "F", "its_metals_(and_how_many_O_each_has)": "In at 2.11 Å (4 O), In at 2.17 Å (6 O), In at 2.50 Å (5 O)", "Bader_charge_e": -0.81}], "atoms_within_3.5_Å_of_the_moving_F_xyz": "F 0.00 0.00 0.00; In 0.95 0.99 -1.60; In -1.51 -1.48 0.50; O -1.95 0.75 1.18; In -0.13 0.83 2.35; O 0.41 -2.36 0.81; O 2.09 -0.74 -1.24; O 0.07 2.63 -0.74; Ga 2.24 -1.66 0.38; O -0.41 0.22 -3.03; O 1.95 0.83 2.29; In -1.95 2.46 -0.06; O -1.10 -1.13 2.91", "imaginary_wavenumber_cm⁻¹": 88}, "end": {"it_is": "a fluoride ion", "its_anions": [{"atom": "F", "its_metals_(and_how_many_O_each_has)": "Ga at 2.04 Å (5 O), In at 2.28 Å (5 O), In at 2.33 Å (4 O)", "Bader_charge_e": -0.81}]}, "end_over_the_start_eV": {"r²SCAN": 0.07, "HSE06": 0.0, "DD-PBE0": 0.0, "HISS": -0.02, "HSE06, relaxed": 0.0}, "barrier_eV": {"r²SCAN": 1.38, "HSE06": 1.36, "DD-PBE0": 1.37, "HISS": 1.42, "HSE06, relaxed": 1.36}, "barrier's_range_across_methods": {"eV": 0.06, "percent_of_their_mean": 4}, "zero-point_change_eV": 0.0, "rates": {"100 °C": {"prefactor_THz": 7.2, "log10_of_the_rate_per_second": {"r²SCAN": -5.8, "HSE06": -5.5, "DD-PBE0": -5.6, "HISS": -6.3, "HSE06, relaxed": -5.6}, "range_in_decades": 0.8}, "250 °C": {"prefactor_THz": 7.7, "log10_of_the_rate_per_second": {"r²SCAN": -0.4, "HSE06": -0.2, "DD-PBE0": -0.3, "HISS": -0.8, "HSE06, relaxed": -0.3}, "range_in_decades": 0.6}, "400 °C": {"prefactor_THz": 7.9, "log10_of_the_rate_per_second": {"r²SCAN": 2.6, "HSE06": 2.7, "DD-PBE0": 2.7, "HISS": 2.3, "HSE06, relaxed": 2.7}, "range_in_decades": 0.4}}, "notes": ["Much of the cell rearranges on the way, so its barrier and prefactor may depend strongly on the cell's size."]}], "barriers_of_the_other_hops_that_were_found,_in_r²SCAN_at_the_lower_cutoff_eV": [1.58, 1.62, 1.99, 2.02, 2.29], "notes": ["r²SCAN's search also met a minimum 0.38 eV under the start, with the defect 4.6 Å away and 4 of the atoms moved by over 0.5 Å."]}], "note_on_the_runs": "A run of rough relaxations has up to four, with the time of all and the steps of the longest.", "run_times": ["rough r²SCAN relaxations of a search, in our DFT code, 6 runs (181 atoms): 235 to 1,029 s each on 4 vCPUs (AMD EPYC, Intel Xeon).", "rough r²SCAN bands, with their saddles and descents, in our DFT code, 31 runs (181 atoms): 391 to 7,181 s each on 4 vCPUs (AMD EPYC, Intel Xeon).", "r²SCAN saddle search and single point, in our DFT code, 2 runs (181 atoms): 280 to 282 s each on 8 vCPUs (AMD EPYC).", "single points in HSE06, DD-PBE0, HISS, with the search for lower states, in our DFT code, 4 runs (181 atoms): 40 to 75 s each on one H100.", "HSE06 saddle search and single point, in our DFT code, 2 runs (181 atoms): 31 s each on one H100.", "r²SCAN relaxation and single point, in our DFT code, 2 runs (181 atoms): 236 to 457 s each on 8 vCPUs (AMD EPYC, Intel Xeon).", "HSE06 relaxation and single point, in our DFT code, 2 runs (181 atoms): 29 to 36 s each on one H100.", "the whole cell's rough r²SCAN force constants, by finite differences, in our DFT code, 4 runs (181 atoms): 247 to 294 s each on one H100.", "single points in r²SCAN, HSE06, DD-PBE0, HISS, with the search for lower states, in our DFT code, 2 runs (181 atoms): 47 to 59 s each on one H100."]}